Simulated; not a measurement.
{"formula": "Ti5Ge2As2", "space_group": "Cmce", "property": "orbital make-up of the electronic states", "method": {"name": "r²SCAN, with Löwdin's projections of the states", "program": "our DFT code", "known_error": "In our tests on 61 crystals, our DFT code and VASP agreed within 0.05 eV on a centre and 1 point on a share nine times in ten, but another choice of orbitals often changes a share by 10 to 60% of itself, and typically moves a centre by 0.1 eV, or by 0.3 for an early metal's d and 0.7 for a metal's p."}, "notes": ["Our DFT code projects the states on free atoms' orbitals, made orthogonal by Löwdin's method, and our own script averages over energy, so counts and shares are approximate.", "A shell's centre is the mean energy of the middle 80% of its filled states, over all its element's atoms, and its marks are the means around their 10% and 90% points. Its count includes its share of the bonds, so a formally empty shell has one too.", "Energies are from the Fermi level, and states are counted down to −17 eV. A shell may have gaps between its marks, so its centre is a mean and needn't be a level. Weight in a distant band can pull a mark far out, and the centre too.", "Densities of states are of both spins, and are converged to about 5%, except beside narrow peaks and in dips. Those at the Fermi level are averaged over about 0.1 eV, so beside a steep edge they take in its tail.", "The rest of the states lies in shells that aren't named, such as most elements' outer s, or in no orbital, as between the atoms. Most metals' empty p shells aren't projected on, so their neighbours' counts and shares take in part of that weight."], "values": {"filled_shells": {"Ti 3d": {"electrons_per_atom": 3.0, "centre_eV": -2.01, "lower_mark_eV": -5.6, "upper_mark_eV": -0.4}, "Ge 4s": {"electrons_per_atom": 1.4, "centre_eV": -9.56, "lower_mark_eV": -11.0, "upper_mark_eV": -6.4}, "Ge 4p": {"electrons_per_atom": 3.1, "centre_eV": -3.54, "lower_mark_eV": -6.6, "upper_mark_eV": -1.9}, "As 4s": {"electrons_per_atom": 1.6, "centre_eV": -11.86, "lower_mark_eV": -12.6, "upper_mark_eV": -9.8}, "As 4p": {"electrons_per_atom": 3.9, "centre_eV": -3.93, "lower_mark_eV": -5.6, "upper_mark_eV": -2.2}}, "states_at_the_fermi_level_per_eV_per_atom": 0.33, "mean_states_per_eV_per_atom_in_ranges_from_the_fermi_level": {"−1.5 to 0 eV": 0.59, "−0.3 to 0 eV": 0.37, "0 to 0.3 eV": 0.51, "0 to 1.5 eV": 0.92}, "shares_at_the_fermi_level_percent": {"Ti 3d": 89, "Ge 4p": 3, "As 4p": 3, "the rest": 4}, "states_at_the_fermi_level_per_eV_per_atom_of_its_element": {"Ti 3d": 0.54, "Ge 4s": 0.004, "Ge 4p": 0.046, "As 4s": 0.002, "As 4p": 0.041}}, "structure": {"cell": {"a": 12.797, "b": 6.786, "c": 6.714}, "sites": [["Ti", "4a", 0, 0, 0], ["Ti", "16g", 0.1371, 0.162, 0.3358], ["Ge", "8f", 0, 0.1346, 0.633], ["As", "8d", 0.2019, 0, 0]], "relaxed_in": "r²SCAN", "starting_structure": "a guess, made by putting other elements into another crystal's structure, and relaxing or resizing it with learned potentials"}, "ground_state": {"method": "r²SCAN", "program": "our DFT code", "energy_above_hull_meV_per_atom": 0, "magnetic_order": "none"}, "notes_on_the_results": {"notes": ["Within 1.5 eV of the Fermi level the density of states, per eV and atom and averaged over about 0.1 eV, is highest (1.33) at +1.40 eV. Within 1.5 eV of the Fermi level it is lowest (0.17) at the lower end of that range."]}, "run_times": {"this_property": ["Our DFT code, r²SCAN single point with density of states (18 atoms, 6×6×6 k-mesh, 1,210-point k-mesh for the density of states): 60 s on 16 vCPUs (AMD EPYC)."]}}